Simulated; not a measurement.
{"film": "amorphous In–Ga oxide (In:Ga = 1:5)", "defect": "one F in place of an O", "series": "F atoms in place of O in amorphous In–Ga oxide (In:Ga = 1:5), from site to site", "method": "Plane-wave PAW DFT in our DFT code, at the one k-point (¼, ¼, ¼) and at the film's own fixed lattice. r²SCAN found the structures, with the middle of a smooth cutoff at 330 eV in the searches and then at 540 eV. HSE06, DD-PBE0 and HISS are single points at those structures, at 510 eV. DD-PBE0 has 1/ε∞ = 0.298 of exact exchange, by the film's calculated ε∞, and HISS is a double range-separated hybrid. An even number of electrons was relaxed without spin, and then tested for a lower magnetic state in r²SCAN, but not in the hybrids. \"HSE06, relaxed\" is no single point, but has each structure converged again in HSE06. At each charge DFT relaxed starting structures about the site. Where a first round of those gave a form of the wanted sort, with an even number of electrons, a learned potential proposed more. The lowest form of that sort was taken, which needn't be the lowest in the cell. Where hops were searched, it then settled, step by step, into any lower minimum that it reaches with its charge kept, either over less than 0.2 eV or, if that minimum is no hop away, by a way no higher than its lowest hop. The film wasn't annealed about it. At +1 it's the ion F⁻ at the chosen O's site, or within 2.5 Å of it. At −1, r²SCAN searched for a form that traps two further electrons on metals, of which one lies within 4.2 Å of that site or of the ion. Where there is none, or the level (+1/−1) lies over the conduction edge, it's a shallow donor as far as this search shows, and any such trap is at most metastable. Its starts had the ion at or beside its site, so that form and level are for an ion that has had no time to diffuse away. Parting into a neutral vacancy and a distant ion is often lower, and is estimated apart, where both were calculated. That adds the vacancy's formation energy to that of the added ion that is its cell's lowest in r²SCAN, with no interaction or barrier. Charge 0 wasn't searched, since all three traps of one electron that we tested gave it to the band in a larger cell. A hop moves the defect by over 1.5 Å, or changes which anions are bonded to each other. It keeps its charge all the way, and in r²SCAN has a barrier back of at least 0.15 eV. Ways on which the charge leaves for a band weren't aimed at, and don't count. A move of under 2.5 Å counts only if the ion both loses a metal and gains one. Changing places with an O was hardly searched. A hop may only cross the void that it's in, and leaving that can take several times as much, so the lowest doesn't show how mobile it is. Its hops were aimed at places between the film's atoms. Most leave its own site vacant, though an O may move in. Those by way of a second vacancy, which may be far lower, weren't searched. A hop's barrier is r²SCAN's highest saddle over the start, with no zero-point energy or correction for images. Where it has several, those within 0.1 eV of that one were tested too, and some lower ones, as where its prefactor is large. Its rate adds the waiting time over any of them that lengthens the wait by a quarter or more in some method. An untested one may still be the slowest. A rate is along that one way, and counts no time in any minimum but the start. A hop's end may fall further. A single hop may be undone, so these aren't the activation energies of diffusion. Climbing-image nudged elastic bands (NEBs) ran towards the likeliest neighbouring minima. A saddle was sought at each hump, and any that converged was relaxed down both sides, until saddles, or NEBs with no hump, joined the two ends, or a few rounds had run. The lowest hops found are given, with each sort of end in turn. Rates are from harmonic transition-state theory with quantum modes and no thermal expansion, times Skodje and Truhlar's tunnelling factor for a parabolic barrier. A prefactor is one saddle's rate divided by exp(−barrier/kT), so it includes the zero-point energy, which the barrier leaves out. Every method's rate has r²SCAN's prefactor, in which any other mode within 15 cm⁻¹ of zero counts as 15. The modes are the whole cell's, at the lower cutoff. Structures and charges are r²SCAN's. A way that was still unjoined after a few rounds of NEBs was dropped, unless those put it under every joined hop, in which case more were run. In, Ga and Zn count as bonded to O, F or N within 2.65, 2.35 and 2.5 Å, and to Cl within 0.35 more. Two anions are bonded within 2.1 Å, or 2.3 with Cl. A metal's count of O leaves out an added O₂. Its bond to O is broken or made if it passes that length by 0.15 Å on both sides.", "film's_making": "The film is modelled by 8 cubic, periodic and stoichiometric cells of 180 atoms, with no surface and no hydrogen of their own. A learned potential cooled each from a melt, at 10 K/ps from 1,900 to 700 K, at no pressure. r²SCAN relaxed the cells to zero pressure, though a cube keeps a shear stress of about 1 GPa, and aged them: it put a vacancy (neutral, and +2) or a proton at each O, or a hydride beside each metal atom, relaxed, undid that and relaxed again, and kept any form that was over 0.04 eV lower with no O–O or metal–metal bond. A wider search can still find lower ones. A sputtered or ALD film isn't made so, and its structure may differ.", "known_errors": "At 14 sites of seven such defects in two compositions, r²SCAN's search was repeated with about twice the starts and paths. Two, of F and Cl in an O's place, found lower starts and hadn't ended. Of the others' 14 lowest barriers, eight stayed within 0.05 eV, and six fell, by 3 to 23%, so a lower hop is often missed. Converged again in cells four times as large, in r²SCAN at the lower cutoff, 13 barriers moved by 0.06 eV (root mean square; 4% of their mean), and one of them by about 20%. Another, which moves 26 atoms, didn't converge there. At the same structures, 94 r²SCAN barriers, none of them O₂'s, differed in VASP by 0.05 eV (root mean square; 4% of their mean), and the oxide ion's by 9%. Against the RPA at the same structures, 131 barriers of F, Cl, N₂ and the oxide ion differed by 8% in r²SCAN, 4% in HSE06, 5% in DD-PBE0 and 14% in HISS (root mean squares, over their mean of 1.3 eV). These defects' prefactors weren't tested, and nor was the harmonic approximation.", "lab_check": "We know of no measured barrier or rate that is surely this defect's, so these values are unchecked.", "cell": {"atoms": "In12 Ga60 O108", "side_Å": 13.06, "film's_density_g/cm³": 5.5}, "site": "cell 3, site 95 (Ga3), an O that was chosen at random, apart from its cell's others", "charges": [{"charge": "+1", "start": {"it_is": "a fluoride ion", "its_anions": [{"atom": "F", "its_metals_(and_how_many_O_each_has)": "Ga at 1.96 Å (4 O), Ga at 2.03 Å (4 O)", "Bader_charge_e": -0.79}]}, "search": "36 relaxations at neighbouring places, 21 NEBs and 28 saddles, some of which may be the same", "hops": [{"hop": "F moves to another place", "its_move_Å": 2.36, "its_metals": {"kept": "Ga", "lost": "Ga", "gained": "Ga"}, "from_its_site_at_the_start_and_the_end_Å": [2.7, 1.9], "an_O_ends_within_1_Å_of_where_it_was": false, "saddles_on_the_way": 1, "film's_change": {"furthest_move": "F by 2.36 Å", "move_over_0.5_Å": "1 F and 2 O", "bonds_made": "1 In–O"}, "saddle": {"its_unstable_mode_moves_most": "F", "its_anions": [{"atom": "F", "its_metals_(and_how_many_O_each_has)": "Ga at 1.85 Å (4 O), Ga at 2.15 Å (4 O), Ga at 2.17 Å (4 O)", "Bader_charge_e": -0.8}], "atoms_within_3.5_Å_of_the_moving_F_xyz": "F 0.00 0.00 0.00; Ga 0.80 -1.67 -0.02; Ga -1.45 -0.17 -1.57; Ga 1.65 1.20 0.73; O -2.08 1.04 -0.26; O -0.84 -1.88 -1.16; O 2.31 -0.49 0.44; O 0.93 2.28 -0.61; O 0.25 1.84 1.80; Ga -0.86 2.45 0.29; O 0.24 -2.57 1.47; O -0.65 0.99 -2.76; Ga 0.87 2.05 -2.41; O 2.02 -2.40 -1.22", "imaginary_wavenumber_cm⁻¹": 66}, "end": {"it_is": "a fluoride ion", "its_anions": [{"atom": "F", "its_metals_(and_how_many_O_each_has)": "Ga at 1.93 Å (4 O), Ga at 2.01 Å (4 O)", "Bader_charge_e": -0.81}]}, "end_over_the_start_eV": {"r²SCAN": 0.13, "HSE06": 0.15, "DD-PBE0": 0.13, "HISS": 0.13, "HSE06, relaxed": 0.16}, "barrier_eV": {"r²SCAN": 0.28, "HSE06": 0.27, "DD-PBE0": 0.25, "HISS": 0.22, "HSE06, relaxed": 0.28}, "barrier's_range_across_methods": {"eV": 0.06, "percent_of_their_mean": 24}, "zero-point_change_eV": 0.03, "rates": {"100 °C": {"prefactor_THz": 0.23, "log10_of_the_rate_per_second": {"r²SCAN": 7.6, "HSE06": 7.7, "DD-PBE0": 8.0, "HISS": 8.4, "HSE06, relaxed": 7.6}, "range_in_decades": 0.8}, "250 °C": {"prefactor_THz": 0.27, "log10_of_the_rate_per_second": {"r²SCAN": 8.7, "HSE06": 8.8, "DD-PBE0": 9.1, "HISS": 9.3, "HSE06, relaxed": 8.7}, "range_in_decades": 0.6}, "400 °C": {"prefactor_THz": 0.29, "log10_of_the_rate_per_second": {"r²SCAN": 9.4, "HSE06": 9.4, "DD-PBE0": 9.6, "HISS": 9.8, "HSE06, relaxed": 9.4}, "range_in_decades": 0.5}}}], "barriers_of_the_other_hops_that_were_found,_in_r²SCAN_at_the_lower_cutoff_eV": [0.68, 0.78, 1.61], "notes": ["While its hops were searched, it settled 0.59 eV under the first search's lowest form, in r²SCAN, and they start from there.", "r²SCAN's search also met a minimum 0.91 eV under the start, with the defect 4.1 Å away and 5 of the atoms moved by over 0.5 Å."]}], "note_on_the_runs": "A run of rough relaxations has up to four, with the time of all and the steps of the longest.", "run_times": ["rough r²SCAN relaxations of a search, in our DFT code, 10 runs (180 atoms): 320 to 1,324 s each on 4 vCPUs (AMD EPYC, AMD EPYC 9755, Intel Xeon).", "rough r²SCAN bands, with their saddles and descents, in our DFT code, 21 runs (180 atoms): 228 to 5,511 s each on 4 vCPUs (AMD EPYC, AMD EPYC 9755, Intel Xeon).", "r²SCAN saddle search and single point, in our DFT code (180 atoms): 533 s on 8 vCPUs (Intel Xeon).", "single points in HSE06, DD-PBE0, HISS, with the search for lower states, in our DFT code, 2 runs (180 atoms): 40 to 41 s each on one H100.", "HSE06 saddle search and single point, in our DFT code (180 atoms): 29 s on one H100.", "r²SCAN relaxation and single point, in our DFT code (180 atoms): 434 s on 8 vCPUs (Intel Xeon).", "HSE06 relaxation and single point, in our DFT code (180 atoms): 22 s on one H100.", "the whole cell's rough r²SCAN force constants, by finite differences, in our DFT code, 2 runs (180 atoms): 226 to 227 s each on one H100."]}